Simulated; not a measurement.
{"series": "Wet etching of Si(OH)F₂–OSiH₃ by water", "what_changes": "the number of explicit waters", "about": "These values are gathered from the members' own records, and the series may have further members that aren't given here. A pair of members is compared in the methods that have both. The methods disagree on it if two put it in opposite orders, each by more than any stated margin, and it's otherwise too close to tell if one is within that margin. Signs are counted likewise. A percentage is null where the mean size is within the margin. Agreement between methods doesn't show that they're right.", "quantities": [{"quantity": "the free-energy barrier at 25 °C, in kJ/mol, as the largest rise from the separate reactants, their complex or an intermediate", "methods_and_checks": ["Each cluster is a free molecule, whose name gives the bond that breaks after a dash, or as atoms 1 and 2 of its SMILES, and one step's rate isn't a film's etch rate. The functionals' values are def2-TZVPD single points by PySCF 2.15.1, in SMD water unless another continuum is named, on B3LYP-D4's structures, which a learned potential proposed, and with B3LYP-D4's vibrations. Any CCSD(T) is Psi4 1.11's DLPNO, with MP2's correction to the basis limit and ωB97M-V's solvation. The separate reactants are the cluster alone, and the etchant with its waters, each at 1 mol/L but for water, which is pure. Every method's barrier is along the path whose top is the lowest found by ωB97M-V, though it may start from a minimum beside that path, and every method's highest free energy is on that same path, which needn't be the lowest by the other methods. These calculations missed their check against measurements. ωB97M-V's barriers are 13 kJ/mol (17%) off on average for molecules in water, and order 49 of 53 clearly different pairs rightly, but its differences are about as far off as the measured ones are large. Against films' etch rates it's 27 kJ/mol (30%) off for Si, Ge and their compounds, and 44 (54%) too low for metals' oxides. It orders only 24 of 35 clear pairs of films rightly, and wrongly makes nitride faster than silica in dilute HF, and Ge slower than Si in H₂O₂."], "members": [{"member": "no further water molecules", "note": "Associative. Its record lists a doubt.", "ωB97M-V": 120.7, "PBE0-D3(BJ)": 117.9, "r²SCAN-D4": 112.5, "LC-ωPBE-D3(BJ)": 118.7, "CCSD(T)": 131.5, "ωB97M-V in C-PCM": 121.3}, {"member": "1 further water molecule", "note": "Associative.", "ωB97M-V": 63.6, "PBE0-D3(BJ)": 66.8, "r²SCAN-D4": 57.5, "LC-ωPBE-D3(BJ)": 65.5, "CCSD(T)": 76.1, "ωB97M-V in C-PCM": 79.1}, {"member": "2 further water molecules", "note": "Associative.", "ωB97M-V": 52.7, "PBE0-D3(BJ)": 55.1, "r²SCAN-D4": 49.3, "LC-ωPBE-D3(BJ)": 56.2, "CCSD(T)": 61.4, "ωB97M-V in C-PCM": 55.4}, {"member": "3 further water molecules", "note": "Associative.", "ωB97M-V": 41.1, "PBE0-D3(BJ)": 44.3, "r²SCAN-D4": 37.7, "CCSD(T)": 50.2, "ωB97M-V in C-PCM": 45.1}, {"member": "4 further water molecules", "note": "Associative.", "ωB97M-V": 43.7, "PBE0-D3(BJ)": 42.7, "r²SCAN-D4": 33.9, "LC-ωPBE-D3(BJ)": 43.6, "CCSD(T)": 57.0, "ωB97M-V in C-PCM": 55.0}, {"member": "6 further water molecules", "note": "Associative.", "ωB97M-V": 33.0, "PBE0-D3(BJ)": 31.6, "r²SCAN-D4": 27.2, "LC-ωPBE-D3(BJ)": 32.8, "ωB97M-V in C-PCM": 36.0}]}, {"quantity": "the path's highest free energy above the separate reactants at 25 °C, in kJ/mol", "methods_and_checks": ["Each cluster is a free molecule, whose name gives the bond that breaks after a dash, or as atoms 1 and 2 of its SMILES, and one step's rate isn't a film's etch rate. The functionals' values are def2-TZVPD single points by PySCF 2.15.1, in SMD water unless another continuum is named, on B3LYP-D4's structures, which a learned potential proposed, and with B3LYP-D4's vibrations. Any CCSD(T) is Psi4 1.11's DLPNO, with MP2's correction to the basis limit and ωB97M-V's solvation. The separate reactants are the cluster alone, and the etchant with its waters, each at 1 mol/L but for water, which is pure. Every method's barrier is along the path whose top is the lowest found by ωB97M-V, though it may start from a minimum beside that path, and every method's highest free energy is on that same path, which needn't be the lowest by the other methods. These calculations missed their check against measurements. ωB97M-V's barriers are 13 kJ/mol (17%) off on average for molecules in water, and order 49 of 53 clearly different pairs rightly, but its differences are about as far off as the measured ones are large. Against films' etch rates it's 27 kJ/mol (30%) off for Si, Ge and their compounds, and 44 (54%) too low for metals' oxides. It orders only 24 of 35 clear pairs of films rightly, and wrongly makes nitride faster than silica in dilute HF, and Ge slower than Si in H₂O₂."], "members": [{"member": "no further water molecules", "ωB97M-V": 120.7, "PBE0-D3(BJ)": 116.5, "r²SCAN-D4": 111.1, "LC-ωPBE-D3(BJ)": 118.7, "CCSD(T)": 131.5, "ωB97M-V in C-PCM": 121.3}, {"member": "1 further water molecule", "ωB97M-V": 63.6, "PBE0-D3(BJ)": 66.8, "r²SCAN-D4": 57.5, "LC-ωPBE-D3(BJ)": 65.5, "CCSD(T)": 76.1, "ωB97M-V in C-PCM": 79.1}, {"member": "2 further water molecules", "ωB97M-V": 52.7, "PBE0-D3(BJ)": 55.1, "r²SCAN-D4": 49.3, "LC-ωPBE-D3(BJ)": 56.2, "CCSD(T)": 61.4, "ωB97M-V in C-PCM": 55.4}, {"member": "3 further water molecules", "ωB97M-V": 41.1, "PBE0-D3(BJ)": 44.3, "r²SCAN-D4": 37.7, "CCSD(T)": 50.2, "ωB97M-V in C-PCM": 45.1}, {"member": "4 further water molecules", "ωB97M-V": 43.7, "PBE0-D3(BJ)": 42.7, "r²SCAN-D4": 33.9, "LC-ωPBE-D3(BJ)": 43.6, "CCSD(T)": 57.0, "ωB97M-V in C-PCM": 55.0}, {"member": "6 further water molecules", "ωB97M-V": 33.0, "PBE0-D3(BJ)": 31.6, "r²SCAN-D4": 27.2, "LC-ωPBE-D3(BJ)": 32.8, "ωB97M-V in C-PCM": 36.0}]}]}